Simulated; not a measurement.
{"formula": "Sc3Pt4Sn4", "space_group": "Immm", "property": "plasma frequency and Fermi velocity", "method": {"name": "r²SCAN", "program": "The DFT code and BoltzTraP2 26.3.1", "known_error": "In our tests on 28 metals, its plasma frequencies missed the measured ones by 13% in the median and were mostly too high, most of all in the magnets Fe and FeSn, at 1.7 and 2.6 times the measured."}, "notes": ["BoltzTraP2 interpolated the bands from 1151 irreducible k-points. The sums over the Fermi surface are at 300 K, without spin–orbit coupling. The plasma frequency is Drude's, unscreened. All electrons are taken to have one mean free path λ, which isn't calculated. Correlations that make electrons heavier are left out."], "structure": {"cell": {"a": 4.243, "b": 7.34, "c": 14.224}, "sites": [["Sc", "2a", 0, 0, 0], ["Sc", "4j", 0.5, 0, 0.3702], ["Pt", "8l", 0, 0.2924, 0.3231], ["Sn", "4h", 0, 0.1953, 0.5], ["Sn", "4i", 0, 0, 0.2129]], "relaxed_in": "r²SCAN", "starting_structure": "a guess, made by putting other elements into a known structure and scaling its cell"}, "values": {"plasma_frequency_eV": 2.52, "rms_fermi_velocity_1e5_m_per_s": 3.49, "resistivity_times_mean_free_path_1e-16_ohm_m2": 30.2, "lowest_plasma_frequency_eV": 1.77, "highest_plasma_frequency_eV": 3.22, "resistivity_times_mean_free_path_along_best_axis_1e-16_ohm_m2": 21.3, "resistivity_times_mean_free_path_along_worst_axis_1e-16_ohm_m2": 49.2}, "ground_state": {"method": "r²SCAN", "program": "dft", "energy_above_hull_meV_per_atom": 223, "magnetic_order": "none"}, "notes_on_the_results": {"notes": ["The plasma frequency is 3.22 eV along a, 2.34 along c and 1.77 along b, with a root mean square of 2.52. On their own k-mesh, these sums have 0.40 states per eV and atom at the Fermi level.", "The resistivity times λ is 21.3 × 10⁻¹⁶ Ω m² along a, 31.1 along c and 49.2 along b, with a harmonic mean of 30.2."]}, "run_times": {"this_property": ["r²SCAN single point with band energies, 7 runs (11 atoms, 192 k-points): from 11 s (bands at 77 k-points) to 38 s (bands at 1,151 k-points) on 16 vCPUs (AMD EPYC), summing to 2.7 min.", "BoltzTraP2, band interpolation and Boltzmann transport, 4 runs (11 atoms): from 3 s (6 bands, 77 irreducible k-points) to 8 s (7 bands, 1,151 irreducible k-points) on 4 vCPUs (AMD EPYC), summing to 18 s.", "Together these used 44 vCPU-minutes."]}}